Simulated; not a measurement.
{"material": "P4₂/mnm IrO₂(101) on Cmc2₁ Al₄CO₄(010)", "family": "metals on semiconductors and insulators", "design": {"substrate": "Al4CO4", "film": "IrO2", "fit": 1}, "method": "One abrupt interface between two stoichiometric slabs in vacuum, at 0 K, with the film strained to the substrate. Indices are on the axes of each space group's standard setting. Each crystal was relaxed beforehand in r²SCAN+rVV10 in VASP. The learned potential PET-MAD ranked its faces and endings, and with D3 chose the arrangement, and but for magnetic metals and some other magnets set the film's thinning and inner displacements and each slab's far face, which DFT holds as they are. r²SCAN+rVV10 in our DFT code (PAW, 480 eV, dipole correction) relaxed up to 6 Å on each side of the interface, and the same atoms of each slab alone, for up to three pairs of endings. The values are those of the pair with the highest work of separation less the cost of its two cuts, which is the potential's less what the bare slabs gain in DFT. Band edges are those of the unstrained bulk crystals in HSE06, plus any spin–orbit shift from r²SCAN in VASP, lined up by the atoms' potentials in each slab's middle, and followed to the interface along any field there.", "check_against_measurements": {"summary": "The barriers were compared with published measurements on 249 pairs, whatever face was measured and with a pair's two barriers related by its measured gap, and were 0.45 eV off for electrons and 0.53 for holes (root mean square), with the largest misses on wide gaps. Their differences between two substrates under one metal beat predicting none, though for electrons only narrowly without the gaps of over 5 eV, but those between two metals on one substrate didn't: they were 0.44 eV off against 0.38, though 70% of those measured at 0.2 eV or more had the right sign. The works were compared with those of 62 pairs, mostly from liquid drops on ceramics or glass and then raised by 28% (the median by which the solid metals' calculated surface energies exceed their liquids' measured surface tensions), and were 0.76 J/m² too high on average, most of all on nitrides, SiC and diamond, and their differences were worse than predicting none (1.04 against 0.54 J/m²). The dipole is unchecked. Where two metals' barriers were calculated to differ by 0.65 eV or more, the measured difference was typically a third of that, so a ranking of metals is the calculation's, and may not hold in real contacts. The 25 electron barriers that were calculated at 0.6 eV or less, with 1.5 eV or more for holes, were 0.5 eV too low on average. About a fifth of the library was added after this comparison: most of its magnets, ordered alloys and semimetals, every crystal of over 24 atoms, and those with Pr, Nd or a noble gas. Eleven electron barriers with those metals, seven of them Cr's, were then 0.77 eV off, or 0.43 without Cr on BN, which was 2.2 eV too low. Three more were stopped unfinished.", "properties": {"electron barrier": {"bar": "missed, with an error in a change of substrate of 0.63 eV, against a bar of 0.40 and 1.31 for predicting no change", "least_change_taken_as_resolved": "0.65 eV"}, "hole barrier": {"bar": "missed, with an error in a change of substrate of 0.80 eV, against a bar of 0.40 and 1.71 for predicting no change", "least_change_taken_as_resolved": "0.8 eV"}}, "failed": {"a barrier's change between two metals on one substrate": "an error of 0.44 eV, against a bar of 0.40 and 0.38 for predicting no change", "work of separation": "an error in a change of 1.04 J/m², against a bar of 0.45 and 0.54 for predicting no change"}}, "known_limit": "Against measurements of liquid metals on crystals with a gap, this method's works of separation did worse than predicting no change. They are those of ideal, clean faces, and can be many times the measured ones, above all on diamond, SiC and nitrides.", "warnings": ["Nothing tests how far the two crystals would react in time, or whether this interface could be grown. Other faces, endings or oxygen contents can give very different values."], "caution": "Some of these results are doubtful; see the notes after them.", "substrate": {"formula": "Al4CO4", "space_group": "Cmc2_1", "lattice_lengths_A": [5.732, 8.5, 9.073], "face": "(010)", "cells_in_the_ending": 1, "outer_planes_before_relaxing": "O, Al₂C at 1.1 Å, Al at 1.7 Å, AlO₃ at 2.1 Å", "on_the_relaxed_bare_face": "each element's outermost atom lies at a depth of 0.0 Å for O, 0.5 Å for C and 0.8 Å for Al", "hse06_gap_eV": 5.21, "r2scan_rvv10_gap_without_spin_orbit_coupling_eV": 4.27, "spin_orbit_coupling_included": false, "bare_ionisation_energy_eV": 8.25, "bare_electron_affinity_eV": 3.04}, "film": {"formula": "IrO2", "space_group": "P4_2/mnm", "lattice_lengths_A": [4.47, 4.47, 3.159], "face": "(101)", "cells_in_the_ending": 1, "outer_planes_before_relaxing": "O₂, Ir₂ at 0.8 Å, O₂ at 1.6 Å, O₂ at 2.6 Å", "on_the_relaxed_bare_face": "each element's outermost atom lies at a depth of 0.0 Å for O and 0.7 Å for Ir", "note": "The lattice lengths are the unstrained crystal's, and the bare levels the strained film's.", "bare_work_function_eV": 5.38}, "fit": "2 cells of IrO₂(101) on 1 of Al₄CO₄(010), with [10-1] along [100], in 52.0 Å² and 150 atoms; the film is strained by +4.7% and +1.5% in the plane and −2.3% along its normal", "values": {"electron_barrier_eV": 2.03, "hole_barrier_eV": 3.18, "work_of_separation_J_per_m2": 1.67, "shortest_distance_across_A": 1.77, "interface_dipole_eV": 0.31}, "standard_errors": {}, "definitions": {"electron_barrier_eV": "The substrate's conduction edge less the Fermi level.", "hole_barrier_eV": "The Fermi level less the substrate's valence edge.", "work_of_separation_J_per_m2": "The energy to part the interface into two relaxed slabs, with the film still strained.", "shortest_distance_across_A": "The shortest distance between an atom of the substrate and one of the film.", "interface_dipole_eV": "How far joining raises the film's levels against the substrate's, from where a common vacuum level puts them."}, "search": ["the learned potential PET-MAD, with D3's dispersion, relaxed 32 placings, and has a work of separation of 1.79 J/m² for this one", "Al₄CO₄ ends, before relaxing and in one cell of its face, in O, Al₂C at 1.1 Å, Al at 1.7 Å, AlO₃ at 2.1 Å", "IrO₂ ends, before relaxing and in one cell of its face, in O₂, Ir₂ at 0.8 Å, O₂ at 1.6 Å, O₂ at 2.6 Å"], "other_endings": [], "bonding": "shortest distance across 1.77 Å (O–Al, the film's atom first); contacts within 1.17 times their covalent radii and 0.7 Å of both atoms' shortest: O–Al 3.8 per nm² at 1.77–1.82 Å, Ir–O 1.9 per nm² at 1.98 Å, Ir–C 1.9 per nm² at 2.17 Å", "structure": {"cell_A": [[5.732, 0.0, 0.0], [0.0, 9.073, 0.0], [0.0, 0.0, 48.0]], "symbols": "O C Al Al Al O O Al O O Al O O Al Al Al O C C O Al Al Al O O Al O O Al O O Al Al Al O C C O Al Al Al O O Al O O Al O O Al Al Al O C C O Al Al Al O O Al O O Al O O Al Al Al O C C O Al Al Al O O Al O O Al O O Al Al Al C O O O Ir Ir O O O O Ir Ir O O O O Ir Ir O O O O Ir Ir O O O O Ir Ir O O O O Ir Ir O O O O Ir Ir O O O O Ir Ir O O O O Ir Ir O O O O Ir Ir O O", "substrate_atoms": 90, "positions_from_the_learned_potential_A": [[2.86, 0.69, 7.02], [5.73, 2.74, 7.53], [4.2, 1.73, 7.8], [1.53, 1.73, 7.8], [2.86, 8.58, 8.47], [4.37, 0.25, 8.9], [1.36, 0.25, 8.9], [0.0, 4.03, 8.84], [2.86, 2.65, 8.63], [2.86, 7.09, 9.45], [5.73, 9.03, 9.91], [1.37, 4.74, 9.74], [4.36, 4.73, 9.74], [2.86, 3.7, 10.02], [1.55, 6.36, 10.53], [4.18, 6.36, 10.53], [5.73, 1.39, 10.96], [5.73, 7.39, 10.93], [2.86, 2.95, 11.81], [2.86, 5.92, 11.73], [1.32, 1.9, 12.1], [4.41, 1.9, 12.11], [0.0, 8.34, 12.63], [1.46, 0.3, 12.93], [4.27, 0.3, 12.93], [2.87, 4.53, 12.97], [0.0, 2.71, 12.99], [0.0, 7.24, 13.99], [2.87, 9.06, 14.01], [4.27, 4.84, 14.05], [1.46, 4.84, 14.05], [0.0, 3.8, 14.35], [4.42, 6.43, 14.89], [1.31, 6.43, 14.89], [2.87, 1.41, 15.14], [2.87, 7.48, 15.15], [0.0, 2.94, 16.08], [0.0, 5.94, 16.09], [4.18, 1.9, 16.34], [1.55, 1.9, 16.34], [2.87, 8.34, 16.88], [4.33, 0.3, 17.18], [1.4, 0.3, 17.18], [0.0, 4.53, 17.22], [2.87, 2.71, 17.24], [2.87, 7.24, 18.24], [0.0, 9.06, 18.26], [1.4, 4.84, 18.3], [4.33, 4.84, 18.3], [2.87, 3.8, 18.6], [1.55, 6.43, 19.14], [4.18, 6.43, 19.14], [0.0, 1.41, 19.39], [0.0, 7.48, 19.4], [2.87, 2.94, 20.33], [2.87, 5.94, 20.34], [1.31, 1.9, 20.59], [4.42, 1.9, 20.59], [0.0, 8.34, 21.13], [1.46, 0.3, 21.43], [4.27, 0.3, 21.43], [2.87, 4.53, 21.47], [0.0, 2.71, 21.49], [0.0, 7.24, 22.49], [2.87, 9.06, 22.51], [4.27, 4.84, 22.55], [1.46, 4.84, 22.55], [5.73, 3.79, 22.85], [4.43, 6.44, 23.41], [1.34, 6.45, 23.37], [2.81, 1.39, 23.67], [2.87, 7.5, 23.72], [5.67, 2.87, 24.56], [0.06, 5.95, 24.52], [4.11, 1.84, 24.88], [1.48, 1.81, 24.87], [2.8, 8.21, 25.57], [4.25, 0.26, 25.78], [1.32, 0.24, 25.76], [5.63, 4.53, 25.58], [2.78, 2.59, 25.85], [2.69, 7.14, 27.0], [5.65, 8.88, 26.78], [1.2, 4.82, 26.71], [4.11, 5.04, 26.24], [2.77, 4.02, 26.81], [1.27, 6.33, 27.74], [4.07, 6.22, 27.78], [5.54, 7.49, 27.96], [3.21, 4.51, 28.38], [0.57, 8.6, 40.98], [3.43, 8.19, 40.98], [1.87, 7.38, 40.22], [4.74, 0.31, 40.23], [3.04, 1.36, 39.5], [0.17, 1.8, 39.51], [4.45, 8.66, 38.45], [1.58, 8.11, 38.45], [5.64, 7.23, 37.73], [2.77, 0.47, 37.73], [1.1, 1.32, 36.97], [3.97, 1.84, 36.97], [2.55, 8.64, 35.95], [5.41, 8.13, 35.95], [3.74, 7.25, 35.19], [0.87, 0.45, 35.19], [4.93, 1.31, 34.43], [2.07, 1.83, 34.44], [0.65, 8.67, 33.4], [3.53, 8.12, 33.41], [1.83, 7.27, 32.65], [4.71, 0.42, 32.64], [3.05, 1.3, 31.9], [0.19, 1.83, 31.91], [4.49, 8.67, 30.83], [1.61, 8.17, 30.83], [5.67, 7.28, 30.1], [2.8, 0.58, 30.1], [1.22, 1.38, 29.27], [4.11, 1.78, 29.3], [0.57, 4.06, 40.98], [3.43, 3.65, 40.98], [1.87, 2.85, 40.22], [4.74, 4.85, 40.23], [3.04, 5.89, 39.5], [0.17, 6.34, 39.51], [4.45, 4.12, 38.45], [1.58, 3.58, 38.45], [5.64, 2.69, 37.73], [2.77, 5.01, 37.73], [1.1, 5.85, 36.97], [3.97, 6.38, 36.97], [2.55, 4.1, 35.95], [5.41, 3.59, 35.95], [3.74, 2.71, 35.19], [0.87, 4.98, 35.19], [4.93, 5.85, 34.45], [2.05, 6.4, 34.44], [0.67, 4.11, 33.41], [3.53, 3.56, 33.42], [1.85, 2.71, 32.65], [4.72, 4.98, 32.67], [2.97, 5.78, 32.01], [0.14, 6.43, 31.95], [4.49, 4.04, 30.91], [1.62, 3.54, 30.87], [5.66, 2.56, 30.12], [2.84, 4.95, 30.26], [1.24, 5.86, 29.44], [3.97, 6.39, 29.57]], "relaxed_positions_A": [[2.86, 0.69, 7.02], [5.73, 2.74, 7.53], [4.2, 1.73, 7.8], [1.53, 1.73, 7.8], [2.86, 8.58, 8.47], [4.37, 0.25, 8.9], [1.36, 0.25, 8.9], [0.0, 4.03, 8.84], [2.86, 2.65, 8.63], [2.86, 7.09, 9.45], [5.73, 9.03, 9.91], [1.37, 4.74, 9.74], [4.36, 4.73, 9.74], [2.86, 3.7, 10.02], [1.55, 6.36, 10.53], [4.18, 6.36, 10.53], [5.73, 1.39, 10.96], [5.73, 7.39, 10.93], [2.86, 2.95, 11.81], [2.86, 5.92, 11.73], [1.32, 1.9, 12.1], [4.41, 1.9, 12.11], [0.0, 8.34, 12.63], [1.46, 0.3, 12.93], [4.27, 0.3, 12.93], [2.87, 4.53, 12.97], [0.0, 2.71, 12.99], [0.0, 7.24, 13.99], [2.87, 9.06, 14.01], [4.27, 4.84, 14.05], [1.46, 4.84, 14.05], [0.0, 3.8, 14.35], [4.42, 6.43, 14.89], [1.31, 6.43, 14.89], [2.87, 1.41, 15.14], [2.87, 7.48, 15.15], [0.0, 2.94, 16.08], [0.0, 5.94, 16.09], [4.18, 1.9, 16.34], [1.55, 1.9, 16.34], [2.87, 8.34, 16.88], [4.33, 0.3, 17.18], [1.4, 0.3, 17.18], [0.0, 4.53, 17.22], [2.87, 2.71, 17.24], [2.87, 7.24, 18.24], [0.0, 9.06, 18.26], [1.4, 4.84, 18.3], [4.33, 4.84, 18.3], [2.87, 3.8, 18.6], [1.55, 6.43, 19.14], [4.18, 6.43, 19.14], [0.0, 1.41, 19.39], [0.0, 7.48, 19.4], [2.87, 2.94, 20.33], [2.87, 5.94, 20.34], [1.31, 1.9, 20.59], [4.42, 1.9, 20.59], [0.0, 8.34, 21.13], [1.46, 0.3, 21.43], [4.27, 0.3, 21.43], [2.87, 4.53, 21.47], [0.0, 2.71, 21.49], [0.0, 7.24, 22.49], [2.87, 9.06, 22.51], [4.27, 4.84, 22.55], [1.46, 4.84, 22.55], [5.73, 3.79, 22.85], [4.43, 6.44, 23.41], [1.34, 6.44, 23.36], [2.8, 1.4, 23.66], [2.88, 7.5, 23.72], [5.67, 2.87, 24.56], [0.06, 5.96, 24.52], [4.1, 1.84, 24.88], [1.48, 1.82, 24.87], [2.79, 8.2, 25.57], [4.23, 0.26, 25.77], [1.31, 0.23, 25.74], [5.62, 4.53, 25.58], [2.78, 2.59, 25.86], [2.66, 7.13, 27.0], [5.64, 8.86, 26.73], [1.18, 4.8, 26.73], [4.1, 5.05, 26.24], [2.76, 4.03, 26.81], [1.25, 6.33, 27.75], [4.05, 6.22, 27.78], [5.52, 7.51, 27.97], [3.22, 4.51, 28.38], [0.58, 8.61, 40.96], [3.44, 8.2, 40.96], [1.88, 7.39, 40.21], [4.75, 0.32, 40.21], [3.05, 1.37, 39.49], [0.18, 1.81, 39.49], [4.46, 8.67, 38.43], [1.59, 8.12, 38.43], [5.65, 7.24, 37.72], [2.78, 0.48, 37.72], [1.11, 1.32, 36.95], [3.98, 1.85, 36.95], [2.56, 8.65, 35.94], [5.42, 8.14, 35.93], [3.75, 7.26, 35.18], [0.88, 0.46, 35.18], [4.94, 1.32, 34.43], [2.08, 1.85, 34.44], [0.66, 8.67, 33.4], [3.53, 8.13, 33.4], [1.84, 7.27, 32.66], [4.72, 0.43, 32.64], [3.07, 1.33, 31.92], [0.21, 1.83, 31.93], [4.46, 8.68, 30.84], [1.61, 8.18, 30.86], [5.65, 7.28, 30.12], [2.79, 0.57, 30.13], [1.22, 1.38, 29.36], [4.11, 1.79, 29.38], [0.58, 4.07, 40.96], [3.44, 3.66, 40.96], [1.88, 2.85, 40.21], [4.75, 4.86, 40.21], [3.05, 5.9, 39.49], [0.18, 6.35, 39.49], [4.46, 4.13, 38.43], [1.59, 3.59, 38.43], [5.65, 2.7, 37.72], [2.78, 5.02, 37.72], [1.11, 5.86, 36.95], [3.98, 6.39, 36.95], [2.56, 4.11, 35.94], [5.42, 3.6, 35.93], [3.75, 2.72, 35.18], [0.88, 4.99, 35.18], [4.94, 5.86, 34.45], [2.06, 6.41, 34.44], [0.67, 4.12, 33.41], [3.53, 3.58, 33.41], [1.85, 2.72, 32.65], [4.73, 4.99, 32.68], [2.99, 5.81, 32.03], [0.15, 6.43, 31.98], [4.5, 4.06, 30.93], [1.6, 3.55, 30.88], [5.65, 2.59, 30.15], [2.83, 4.96, 30.27], [1.22, 5.86, 29.45], [3.94, 6.42, 29.59]], "largest_force_eV_per_A": 0.035}, "notes_on_the_results": {"warnings": ["The joined cell has rearranged, moving an atom of O in Al₄CO₄ by 1.5 Å, and another search could end elsewhere."]}, "run_times": ["structure search with the learned potential PET-MAD and D3 (150 atoms): 410 s on 16 vCPUs (AMD EPYC).", "r²SCAN+rVV10 potentials and edges of a bulk crystal in our DFT code (18 atoms): 7 s on 16 vCPUs (AMD EPYC).", "HSE06 band edges of a bulk crystal in our DFT code (18 atoms): 10 s on 16 vCPUs (AMD EPYC).", "r²SCAN+rVV10 relaxation of a slab in our DFT code, 3 runs (60 to 150 atoms): 45 to 219 s each on 16 vCPUs (AMD EPYC, Intel Xeon).", "r²SCAN+rVV10 single point of a slab in our DFT code, 3 runs (60 to 150 atoms): 39 to 451 s each on 16 vCPUs (AMD EPYC, Intel Xeon)."]}